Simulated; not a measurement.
{"material": "P4₂/mnm TiO₂(100) on P-42₁m AgYTe₂(100)", "family": "junctions of semiconductors and insulators", "design": {"substrate": "AgYTe2", "film": "TiO2", "fit": 1}, "method": "One abrupt interface between two stoichiometric slabs in vacuum, at 0 K, with the film strained to the substrate. Indices are on the axes of each space group's standard setting. Each crystal was relaxed beforehand in r²SCAN+rVV10 in VASP. The learned potential PET-MAD ranked its faces and endings, and with D3 chose the arrangement, and but for magnetic metals and some other magnets set the film's thinning and inner displacements and each slab's far face, which DFT holds as they are. r²SCAN+rVV10 in our DFT code (PAW, 480 eV, dipole correction) relaxed up to 6 Å on each side of the interface, and the same atoms of each slab alone, for up to three pairs of endings. The values are those of the pair with the highest work of separation less the cost of its two cuts, which is the potential's less what the bare slabs gain in DFT. Band edges are those of the unstrained bulk crystals in HSE06, plus any spin–orbit shift from r²SCAN in VASP, lined up by the atoms' potentials in each slab's middle, and followed to the interface along any field there.", "check_against_measurements": {"summary": "The valence offsets were compared with published measurements on 103 pairs, whatever face was measured, and the conduction offsets on 40, many of them derived from measured gaps. They were 0.91 and 0.93 eV off (root mean square). Half of the valence offsets were within 0.38 eV, but 19 missed by over 1 eV, and the worst by 3.9 eV. Sorted afterwards, those with a face that is said to be made neutral by a partly filled plane, or with a warning of a field, did no better than predicting no change, and those with a gap of over 6 eV were about 1.2 eV off. The work and the dipole are unchecked. About a fifth of the library was added after this comparison: most of its magnets, ordered alloys and semimetals, every crystal of over 24 atoms, and those with Pr, Nd or a noble gas.", "properties": {"valence offset": {"bar": "missed, with a mean error in a change of 0.92 eV, against a bar of 0.35 and 1.76 for predicting no change", "least_change_taken_as_resolved": "0.95 eV"}, "conduction offset": {"bar": "missed, with a mean error in a change of 0.70 eV, against a bar of 0.35 and 1.42 for predicting no change", "least_change_taken_as_resolved": "0.95 eV"}}}, "warnings": ["Nothing tests how far the two crystals would react in time, or whether this interface could be grown. Other faces, endings or oxygen contents can give very different values."], "caution": "Some of these results are doubtful; see the notes after them.", "substrate": {"formula": "AgYTe2", "space_group": "P-42_1m", "lattice_lengths_A": [7.124, 7.124, 4.634], "face": "(100)", "cells_in_the_ending": 1, "outer_planes_before_relaxing": "Te, AgY at 1.4 Å, Te at 2.9 Å", "on_the_relaxed_bare_face": "each element's outermost atom lies at a depth of 0.0 Å for Te, 1.6 Å for Y and 2.1 Å for Ag", "hse06_gap_eV": 1.44, "r2scan_rvv10_gap_without_spin_orbit_coupling_eV": 1.08, "spin_orbit_coupling_included": true, "bare_ionisation_energy_eV": 5.85, "bare_electron_affinity_eV": 4.41}, "film": {"formula": "TiO2", "space_group": "P4_2/mnm", "lattice_lengths_A": [4.587, 4.587, 2.957], "face": "(100)", "cells_in_the_ending": 1, "outer_planes_before_relaxing": "O, Ti at 0.9 Å, O at 1.8 Å, O at 2.3 Å", "on_the_relaxed_bare_face": "each element's outermost atom lies at a depth of 0.0 Å for O and 1.0 Å for Ti", "note": "The lattice lengths are the unstrained crystal's, and the bare levels the strained film's.", "hse06_gap_eV": 3.37, "r2scan_rvv10_gap_without_spin_orbit_coupling_eV": 2.21, "spin_orbit_coupling_included": false, "bare_ionisation_energy_eV": 8.52, "bare_electron_affinity_eV": 5.14}, "fit": "5 cells of TiO₂(100) on 2 of AgYTe₂(100), with [010] along [001], in 66.0 Å² and 176 atoms; the film is strained by +1.0% and −3.6% in the plane and +1.3% along its normal", "values": {"valence_offset_eV": -2.86, "conduction_offset_eV": -0.92, "work_of_separation_J_per_m2": 0.73, "shortest_distance_across_A": 2.16, "interface_dipole_eV": -0.19, "alignment": "staggered (type II), with the lower conduction edge in TiO₂ and the higher valence edge in AgYTe₂"}, "standard_errors": {"valence_offset_eV": 0.2, "conduction_offset_eV": 0.2, "interface_dipole_eV": 0.2}, "definitions": {"valence_offset_eV": "The film's valence edge less the substrate's.", "conduction_offset_eV": "The film's conduction edge less the substrate's.", "work_of_separation_J_per_m2": "The energy to part the interface into two relaxed slabs, with the film still strained.", "shortest_distance_across_A": "The shortest distance between an atom of the substrate and one of the film.", "interface_dipole_eV": "How far joining raises the film's levels against the substrate's, from where a common vacuum level puts them.", "standard_errors": "Rough allowances for tied endings, a field in a slab, charge in r²SCAN's bands or a semimetal's gap on the k-mesh. They aren't statistical, and leave out the method's own error."}, "search": ["the learned potential PET-MAD, with D3's dispersion, relaxed 32 placings, and has a work of separation of 0.88 J/m² for this one", "AgYTe₂ ends, before relaxing and in one cell of its face, in Te, AgY at 1.4 Å, Te at 2.9 Å", "TiO₂ ends, before relaxing and in one cell of its face, in O, Ti at 0.9 Å, O at 1.8 Å, O at 2.3 Å"], "other_endings": [], "bonding": "shortest distance across 2.16 Å (O–Y, the film's atom first); contacts within 1.17 times their covalent radii and 0.7 Å of both atoms' shortest: O–Y 4.5 per nm² at 2.16–2.28 Å, Ti–Te 3.0 per nm² at 2.71–2.77 Å", "structure": {"cell_A": [[4.634, 0.0, 0.0], [0.0, 14.249, 0.0], [0.0, 0.0, 57.6]], "symbols": "Te Ag Y Te Te Ag Y Te Te Ag Y Te Te Ag Y Te Te Ag Y Te Te Ag Y Te Te Ag Y Te Te Ag Y Te Te Ag Y Te Te Ag Y Te Te Ag Y Te Te Ag Y Te Te Ag Y Te Te Ag Y Te O Ti O O Ti O O Ti O O Ti O O Ti O O Ti O O Ti O O Ti O O Ti O O Ti O O Ti O O Ti O O Ti O O Ti O O Ti O O Ti O O Ti O O Ti O O Ti O O Ti O O Ti O O Ti O O Ti O O Ti O O Ti O O Ti O O Ti O O Ti O O Ti O O Ti O O Ti O O Ti O O Ti O O Ti O O Ti O O Ti O O Ti O O Ti O O Ti O O Ti O", "substrate_atoms": 56, "positions_from_the_learned_potential_A": [[3.52, 2.34, 7.0], [3.8, 0.66, 9.12], [1.19, 3.38, 8.59], [3.51, 5.1, 9.93], [1.3, 1.52, 10.89], [4.59, 3.66, 12.25], [3.66, 14.2, 12.25], [1.32, 5.68, 13.68], [3.31, 2.12, 14.35], [0.0, 0.0, 15.8], [0.94, 3.56, 15.8], [3.31, 5.0, 17.24], [1.32, 1.44, 17.92], [0.0, 3.56, 19.36], [3.7, 0.0, 19.36], [1.32, 5.68, 20.8], [3.31, 2.12, 21.48], [0.0, 0.0, 22.92], [0.94, 3.56, 22.92], [3.31, 5.0, 24.36], [1.32, 1.44, 25.04], [4.42, 3.37, 26.42], [3.65, 0.08, 26.61], [1.35, 5.38, 27.64], [3.67, 2.21, 28.93], [1.33, 0.48, 29.5], [1.28, 4.02, 30.57], [3.57, 6.07, 30.82], [3.52, 9.46, 7.0], [3.8, 7.78, 9.12], [1.19, 10.5, 8.59], [3.51, 12.23, 9.93], [1.3, 8.65, 10.89], [4.59, 10.79, 12.25], [3.66, 7.07, 12.25], [1.32, 12.81, 13.68], [3.31, 9.24, 14.35], [0.0, 7.12, 15.8], [0.94, 10.69, 15.8], [3.31, 12.13, 17.24], [1.32, 8.57, 17.92], [0.0, 10.69, 19.36], [3.7, 7.12, 19.36], [1.32, 12.81, 20.8], [3.31, 9.24, 21.48], [0.0, 7.12, 22.92], [0.94, 10.69, 22.92], [3.31, 12.13, 24.36], [1.32, 8.57, 25.04], [4.48, 10.53, 26.37], [3.68, 7.08, 26.59], [1.32, 12.65, 27.58], [3.59, 9.28, 28.76], [1.18, 7.47, 29.52], [1.25, 10.99, 30.18], [3.57, 12.86, 30.8], [3.85, 6.74, 50.6], [4.34, 8.16, 49.58], [0.91, 6.74, 48.8], [3.12, 8.17, 48.21], [2.07, 6.74, 47.34], [1.23, 8.17, 46.42], [3.55, 6.74, 45.91], [4.41, 8.16, 44.99], [0.68, 6.74, 44.06], [3.0, 8.17, 43.59], [2.1, 6.74, 42.66], [1.2, 8.16, 41.74], [3.52, 6.74, 41.27], [4.41, 8.16, 40.34], [0.68, 6.74, 39.41], [3.0, 8.17, 38.94], [2.1, 6.74, 38.02], [1.21, 8.16, 37.07], [3.54, 6.74, 36.56], [4.42, 8.15, 35.69], [0.79, 6.74, 34.74], [3.18, 8.13, 34.15], [2.1, 6.76, 33.22], [1.47, 8.22, 32.35], [3.85, 9.59, 50.6], [4.34, 11.01, 49.58], [0.91, 9.59, 48.8], [3.12, 11.02, 48.21], [2.07, 9.59, 47.34], [1.23, 11.02, 46.42], [3.55, 9.59, 45.91], [4.41, 11.01, 44.99], [0.68, 9.59, 44.06], [3.0, 11.02, 43.59], [2.1, 9.59, 42.66], [1.2, 11.01, 41.74], [3.52, 9.59, 41.27], [4.41, 11.01, 40.34], [0.68, 9.59, 39.41], [3.0, 11.02, 38.94], [2.1, 9.59, 38.02], [1.21, 11.01, 37.07], [3.52, 9.59, 36.54], [4.4, 11.04, 35.68], [0.77, 9.58, 34.79], [3.19, 11.02, 34.14], [2.05, 9.57, 33.53], [1.43, 10.93, 32.33], [3.85, 12.44, 50.6], [4.34, 13.86, 49.58], [0.91, 12.44, 48.8], [3.12, 13.87, 48.21], [2.07, 12.44, 47.34], [1.23, 13.87, 46.42], [3.55, 12.44, 45.91], [4.41, 13.86, 44.99], [0.68, 12.44, 44.06], [3.0, 13.87, 43.59], [2.1, 12.44, 42.66], [1.2, 13.86, 41.74], [3.52, 12.44, 41.27], [4.41, 13.86, 40.34], [0.68, 12.44, 39.41], [3.0, 13.87, 38.94], [2.1, 12.44, 38.02], [1.22, 13.86, 37.06], [3.53, 12.46, 36.53], [4.49, 13.83, 35.61], [0.79, 12.43, 34.73], [3.18, 13.91, 34.13], [2.16, 12.5, 33.26], [1.28, 13.94, 32.5], [3.85, 1.04, 50.6], [4.34, 2.46, 49.58], [0.91, 1.04, 48.8], [3.12, 2.47, 48.21], [2.07, 1.04, 47.34], [1.23, 2.47, 46.42], [3.55, 1.04, 45.91], [4.41, 2.46, 44.99], [0.68, 1.04, 44.06], [3.0, 2.47, 43.59], [2.1, 1.04, 42.66], [1.2, 2.46, 41.74], [3.52, 1.04, 41.27], [4.41, 2.46, 40.34], [0.68, 1.04, 39.41], [3.0, 2.47, 38.94], [2.1, 1.04, 38.02], [1.2, 2.46, 37.1], [3.53, 0.99, 36.58], [4.35, 2.45, 35.81], [0.78, 1.1, 34.78], [3.2, 2.43, 34.24], [2.0, 1.06, 33.42], [1.68, 2.58, 32.27], [3.85, 3.89, 50.6], [4.34, 5.31, 49.58], [0.91, 3.89, 48.8], [3.12, 5.32, 48.21], [2.07, 3.89, 47.34], [1.23, 5.32, 46.42], [3.55, 3.89, 45.91], [4.41, 5.31, 44.99], [0.68, 3.89, 44.06], [3.0, 5.32, 43.59], [2.1, 3.89, 42.66], [1.2, 5.31, 41.74], [3.52, 3.89, 41.27], [4.41, 5.31, 40.34], [0.68, 3.89, 39.41], [3.0, 5.32, 38.94], [2.1, 3.89, 38.02], [1.21, 5.32, 37.08], [3.5, 3.92, 36.57], [4.48, 5.37, 35.67], [0.78, 3.85, 34.88], [3.2, 5.33, 34.2], [2.13, 3.9, 33.68], [1.31, 5.15, 32.51]], "relaxed_positions_A": [[3.52, 2.34, 7.0], [3.8, 0.66, 9.12], [1.19, 3.38, 8.59], [3.51, 5.1, 9.93], [1.3, 1.52, 10.89], [4.59, 3.66, 12.25], [3.66, 14.2, 12.25], [1.32, 5.68, 13.68], [3.31, 2.12, 14.35], [0.0, 0.0, 15.8], [0.94, 3.56, 15.8], [3.31, 5.0, 17.24], [1.32, 1.44, 17.92], [0.0, 3.56, 19.36], [3.7, 0.0, 19.36], [1.32, 5.68, 20.8], [3.31, 2.12, 21.48], [0.0, 0.0, 22.92], [0.94, 3.56, 22.92], [3.31, 5.0, 24.36], [1.32, 1.44, 25.04], [4.41, 3.36, 26.4], [3.65, 0.06, 26.59], [1.34, 5.38, 27.7], [3.62, 2.27, 28.94], [1.29, 0.71, 29.2], [1.27, 4.04, 30.64], [3.57, 6.1, 30.84], [3.52, 9.46, 7.0], [3.8, 7.78, 9.12], [1.19, 10.5, 8.59], [3.51, 12.23, 9.93], [1.3, 8.65, 10.89], [4.59, 10.79, 12.25], [3.66, 7.07, 12.25], [1.32, 12.81, 13.68], [3.31, 9.24, 14.35], [0.0, 7.12, 15.8], [0.94, 10.69, 15.8], [3.31, 12.13, 17.24], [1.32, 8.57, 17.92], [0.0, 10.69, 19.36], [3.7, 7.12, 19.36], [1.32, 12.81, 20.8], [3.31, 9.24, 21.48], [0.0, 7.12, 22.92], [0.94, 10.69, 22.92], [3.31, 12.13, 24.36], [1.32, 8.57, 25.04], [4.46, 10.53, 26.34], [3.68, 7.06, 26.56], [1.31, 12.64, 27.66], [3.55, 9.29, 28.75], [1.19, 7.61, 29.37], [1.25, 10.92, 30.22], [3.58, 12.83, 30.81], [3.85, 6.73, 50.64], [4.34, 8.15, 49.62], [0.91, 6.73, 48.84], [3.12, 8.15, 48.24], [2.07, 6.73, 47.37], [1.23, 8.15, 46.45], [3.55, 6.73, 45.95], [4.41, 8.15, 45.02], [0.68, 6.73, 44.1], [3.0, 8.15, 43.62], [2.1, 6.72, 42.7], [1.2, 8.15, 41.77], [3.52, 6.72, 41.3], [4.41, 8.15, 40.37], [0.68, 6.73, 39.45], [3.0, 8.15, 38.98], [2.1, 6.72, 38.05], [1.19, 8.15, 37.14], [3.51, 6.73, 36.61], [4.4, 8.13, 35.71], [0.78, 6.73, 34.82], [3.17, 8.12, 34.18], [2.17, 6.73, 33.15], [1.48, 8.22, 32.37], [3.85, 9.58, 50.64], [4.34, 11.0, 49.62], [0.91, 9.58, 48.84], [3.12, 11.0, 48.24], [2.07, 9.58, 47.37], [1.23, 11.0, 46.45], [3.55, 9.58, 45.95], [4.41, 11.0, 45.02], [0.68, 9.58, 44.1], [3.0, 11.0, 43.62], [2.1, 9.57, 42.7], [1.2, 10.99, 41.77], [3.52, 9.57, 41.3], [4.41, 11.0, 40.37], [0.68, 9.58, 39.45], [3.0, 11.0, 38.98], [2.1, 9.57, 38.05], [1.19, 11.0, 37.14], [3.49, 9.57, 36.59], [4.39, 11.04, 35.71], [0.77, 9.57, 34.85], [3.19, 11.0, 34.16], [2.04, 9.56, 33.57], [1.42, 10.92, 32.38], [3.85, 12.43, 50.64], [4.34, 13.85, 49.62], [0.91, 12.43, 48.84], [3.12, 13.85, 48.24], [2.07, 12.43, 47.37], [1.23, 13.85, 46.45], [3.55, 12.43, 45.95], [4.41, 13.85, 45.02], [0.68, 12.43, 44.1], [3.0, 13.85, 43.62], [2.1, 12.42, 42.7], [1.2, 13.84, 41.77], [3.52, 12.42, 41.3], [4.41, 13.85, 40.37], [0.68, 12.43, 39.45], [3.0, 13.85, 38.98], [2.1, 12.42, 38.05], [1.2, 13.85, 37.13], [3.5, 12.44, 36.58], [4.49, 13.8, 35.62], [0.77, 12.41, 34.83], [3.19, 13.9, 34.16], [2.27, 12.48, 33.15], [1.26, 13.92, 32.58], [3.85, 1.03, 50.64], [4.34, 2.45, 49.62], [0.91, 1.03, 48.84], [3.12, 2.45, 48.24], [2.07, 1.03, 47.37], [1.23, 2.45, 46.45], [3.55, 1.03, 45.95], [4.41, 2.45, 45.02], [0.68, 1.03, 44.1], [3.0, 2.45, 43.62], [2.1, 1.02, 42.7], [1.2, 2.45, 41.77], [3.52, 1.02, 41.3], [4.41, 2.45, 40.37], [0.68, 1.03, 39.45], [3.0, 2.45, 38.98], [2.1, 1.02, 38.05], [1.18, 2.45, 37.17], [3.5, 0.99, 36.63], [4.33, 2.44, 35.85], [0.79, 1.08, 34.86], [3.21, 2.43, 34.29], [1.99, 1.04, 33.47], [1.68, 2.57, 32.33], [3.85, 3.88, 50.64], [4.34, 5.3, 49.62], [0.91, 3.88, 48.84], [3.12, 5.3, 48.24], [2.07, 3.88, 47.37], [1.23, 5.3, 46.45], [3.55, 3.88, 45.95], [4.41, 5.3, 45.02], [0.68, 3.88, 44.1], [3.0, 5.3, 43.62], [2.1, 3.87, 42.7], [1.2, 5.3, 41.77], [3.52, 3.87, 41.3], [4.41, 5.3, 40.37], [0.68, 3.88, 39.45], [3.0, 5.3, 38.98], [2.1, 3.87, 38.05], [1.19, 5.31, 37.16], [3.47, 3.9, 36.62], [4.48, 5.37, 35.69], [0.79, 3.84, 34.95], [3.2, 5.31, 34.23], [2.11, 3.89, 33.73], [1.28, 5.13, 32.59]], "largest_force_eV_per_A": 0.022}, "notes_on_the_results": {"warnings": ["The slab of AgYTe₂ carries a field, by which its levels are put 0.17 eV higher at the interface than in its middle. The values are less sure for that.", "In the slab of TiO₂, the elements' potentials have shifted from the bulk's by amounts that differ by 0.27 eV, and their mean places its edges.", "In r²SCAN's narrower gaps the two crystals' bands overlap, so charge that passes between them may make the offsets too small.", "The joined cell has rearranged, moving an atom of Ag in AgYTe₂ by 1.7 Å, and another search could end elsewhere."]}, "run_times": ["structure search with the learned potential PET-MAD and D3 (176 atoms): 439 s on 16 vCPUs (AMD EPYC).", "r²SCAN+rVV10 potentials and edges of a bulk crystal in our DFT code, 2 runs (6 to 8 atoms): 4 to 6 s each on 16 vCPUs (AMD EPYC).", "HSE06 band edges of a bulk crystal in our DFT code, 2 runs (6 to 8 atoms): 6 to 19 s each on 16 vCPUs (AMD EPYC).", "r²SCAN+rVV10 relaxation of a slab in our DFT code, 3 runs (56 to 176 atoms): 64 to 2,070 s each on 16 vCPUs (AMD EPYC, Intel Xeon).", "r²SCAN+rVV10 single point of a slab in our DFT code, 3 runs (56 to 176 atoms): 47 to 458 s each on 16 vCPUs (AMD EPYC, Intel Xeon)."]}